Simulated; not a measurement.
{"formula": "Tl9CmTe6", "space_group": "I4/m", "property": "magnetic ground state among collinear orders", "method": {"name": "r²SCAN+rVV10", "program": "dft", "known_error": "On compounds of Ce, Yb and the actinides in our tests, it told rightly whether a magnet has a net moment or is an antiferromagnet in 29 of 41, and gave moments to 30 of 43 that have no magnetic order."}, "notes": ["The moments are spins alone, and a site's is that within a sphere whose radius is about 0.4 of its atom's shortest bond.", "The values with spin–orbit coupling rest on a further run, with no atom moved and the spins started along c. All the others leave it out.", "Nearly all the compounds of Cm from which the hull is built are copies of like elements' compounds, so a missing competing phase is likelier than usual.", "The ground state's band edges weren't searched for again with spin–orbit coupling, so its gap with that may be too wide. The ground state's two gaps alone don't show whether spin–orbit coupling has inverted the bands.", "Without spin–orbit coupling, a narrow gap in r²SCAN+rVV10 of a compound of Sb, Te, Hg or Tl can be too wide as well as too narrow.", "With spin–orbit coupling a gap in r²SCAN+rVV10 is usually too narrow, unless the bands are inverted, so it needn't be nearer the real one than the gap without."], "caution": "Some of these results are doubtful; see the notes after them.", "values": {"magnetic_order": "antiferromagnetic", "kind_of_order_is_decided_in_this_method": false, "net_moment_μB_per_formula_unit": 0.0, "site_moments_μB": {"Cm": [6.84, -6.84]}, "with_spin_orbit": {"sizes_of_spin_moments_μB": {"Cm": 6.68}}, "without_it_on_the_same_k_points": {"sizes_of_spin_moments_μB": {"Cm": 6.84}}, "list_of_orders": [{"order": "the ground state's order (spins opposed in none of the Cm–Cm pairs at 8.89 Å and all at 9.11 Å)", "energy_meV_per_magnetic_atom": -0.3}, {"order": "spins opposed in half of the Cm–Cm pairs at 8.89 Å and half at 9.11 Å", "energy_meV_per_magnetic_atom": -0.1}, {"order": "parallel spins", "energy_meV_per_magnetic_atom": 0}, {"order": "spins opposed in all of the Cm–Cm pairs at 8.89 Å and half at 9.11 Å", "energy_meV_per_magnetic_atom": 0.1}]}, "structure": {"cell": {"a": 8.894, "c": 13.178}, "sites": [["Tl", "2a", 0, 0, 0], ["Tl", "16i", 0.1385, 0.3448, 0.1601], ["Cm", "2b", 0, 0, 0.5], ["Te", "4e", 0, 0, 0.2626], ["Te", "8h", 0.1748, 0.6508, 0]], "relaxed_in": "r²SCAN+rVV10", "starting_structure": "a guess, made by putting other elements into another crystal's structure, with its cell estimated from like compounds, by learned potentials and a fit to DFT's volumes"}, "ground_state": {"method": "r²SCAN+rVV10", "program": "dft", "energy_above_hull_meV_per_atom": 0}, "notes_on_the_results": {"notes": ["By their coarse meshes of k-points, the list's energies can be several meV off.", "The magnetic order is undecided, since the lowest states are too close to rank with confidence. One of them has a net moment of 7.0 μB per formula unit, and the values are for another. Spins are parallel out to 8.89 Å, and opposed in all of the Cm–Cm pairs at 9.11 Å and in none at 12.58 Å. The spins form alternating (001) layers, 6.6 Å apart. With its spins parallel, the net moment is 7.00 μB per formula unit, which counts the spin outside the spheres too. The spins lie 8.9 Å or more apart and hardly couple, so they would be paramagnetic at all but the lowest temperatures.", "This is the lowest state found from four collinear starts. The list's distances and energies, per Cm, are from rougher runs with fewer k-points, on the structure relaxed from parallel spins. With the full k-points, and relaxed only where that promised a gain, this state lies 0.4 meV per Cm below parallel spins. Relaxing this order promised next to no gain, so its structure is the one to which the parallel start relaxed."]}}